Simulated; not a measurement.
{"material": "Fm-3m TiC(100) on I4₁/amd ScVO₄(110)", "family": "metals on semiconductors and insulators", "design": {"substrate": "ScVO4", "film": "TiC", "fit": 1}, "method": "One abrupt interface between two stoichiometric slabs in vacuum, at 0 K, with the film strained to the substrate. Indices are on the axes of each space group's standard setting. Each crystal was relaxed beforehand in r²SCAN+rVV10 in VASP. The learned potential PET-MAD ranked its faces and endings, and with D3 chose the arrangement, and but for magnetic metals and some other magnets set the film's thinning and inner displacements and each slab's far face, which DFT holds as they are. r²SCAN+rVV10 in our DFT code (PAW, 480 eV, dipole correction) relaxed up to 6 Å on each side of the interface, and the same atoms of each slab alone, for up to three pairs of endings. The values are those of the pair with the highest work of separation less the cost of its two cuts, which is the potential's less what the bare slabs gain in DFT. Band edges are those of the unstrained bulk crystals in HSE06, plus any spin–orbit shift from r²SCAN in VASP, lined up by the atoms' potentials in each slab's middle, and followed to the interface along any field there.", "check_against_measurements": {"summary": "The barriers were compared with published measurements on 249 pairs, whatever face was measured and with a pair's two barriers related by its measured gap, and were 0.45 eV off for electrons and 0.53 for holes (root mean square), with the largest misses on wide gaps. Their differences between two substrates under one metal beat predicting none, though for electrons only narrowly without the gaps of over 5 eV, but those between two metals on one substrate didn't: they were 0.44 eV off against 0.38, though 70% of those measured at 0.2 eV or more had the right sign. The works were compared with those of 62 pairs, mostly from liquid drops on ceramics or glass and then raised by 28% (the median by which the solid metals' calculated surface energies exceed their liquids' measured surface tensions), and were 0.76 J/m² too high on average, most of all on nitrides, SiC and diamond, and their differences were worse than predicting none (1.04 against 0.54 J/m²). The dipole is unchecked. Where two metals' barriers were calculated to differ by 0.65 eV or more, the measured difference was typically a third of that, so a ranking of metals is the calculation's, and may not hold in real contacts. The 25 electron barriers that were calculated at 0.6 eV or less, with 1.5 eV or more for holes, were 0.5 eV too low on average. About a fifth of the library was added after this comparison: most of its magnets, ordered alloys and semimetals, every crystal of over 24 atoms, and those with Pr, Nd or a noble gas. Eleven electron barriers with those metals, seven of them Cr's, were then 0.77 eV off, or 0.43 without Cr on BN, which was 2.2 eV too low. Three more were stopped unfinished.", "properties": {"electron barrier": {"bar": "missed, with an error in a change of substrate of 0.63 eV, against a bar of 0.40 and 1.31 for predicting no change", "least_change_taken_as_resolved": "0.65 eV"}, "hole barrier": {"bar": "missed, with an error in a change of substrate of 0.80 eV, against a bar of 0.40 and 1.71 for predicting no change", "least_change_taken_as_resolved": "0.8 eV"}}, "failed": {"a barrier's change between two metals on one substrate": "an error of 0.44 eV, against a bar of 0.40 and 0.38 for predicting no change", "work of separation": "an error in a change of 1.04 J/m², against a bar of 0.45 and 0.54 for predicting no change"}}, "warnings": ["Nothing tests how far the two crystals would react in time, or whether this interface could be grown. Other faces, endings or oxygen contents can give very different values."], "caution": "Some of these results are doubtful; see the notes after them.", "substrate": {"formula": "ScVO4", "space_group": "I4_1/amd", "lattice_lengths_A": [6.775, 6.775, 6.118], "face": "(110)", "cells_in_the_ending": 1, "outer_planes_before_relaxing": "O₂, ScV at 0.9 Å, O₂ at 1.9 Å, O₂ at 2.4 Å", "on_the_relaxed_bare_face": "each element's outermost atom lies at a depth of 0.0 Å for O, 0.9 Å for V and 1.1 Å for Sc", "hse06_gap_eV": 4.14, "r2scan_rvv10_gap_without_spin_orbit_coupling_eV": 2.99, "spin_orbit_coupling_included": false, "bare_ionisation_energy_eV": 8.87, "bare_electron_affinity_eV": 4.73}, "film": {"formula": "TiC", "space_group": "Fm-3m", "lattice_lengths_A": [4.326, 4.326, 4.326], "face": "(100)", "cells_in_the_ending": 1, "outer_planes_before_relaxing": "TiC, TiC at 2.2 Å", "on_the_relaxed_bare_face": "each element's outermost atom lies at a depth of 0.0 Å for C and 0.1 Å for Ti", "note": "The lattice lengths are the unstrained crystal's, and the bare levels the strained film's.", "bare_work_function_eV": 4.62}, "fit": "6 cells of TiC(100) on 2 of ScVO₄(110), with [011] along [001], in 58.6 Å² and 168 atoms; the film is strained by +4.4% and +0.0% in the plane and −0.9% along its normal", "values": {"electron_barrier_eV": 0.33, "hole_barrier_eV": 3.81, "work_of_separation_J_per_m2": 1.19, "shortest_distance_across_A": 1.79, "interface_dipole_eV": -0.45}, "standard_errors": {"electron_barrier_eV": 0.2, "hole_barrier_eV": 0.2, "interface_dipole_eV": 0.2}, "definitions": {"electron_barrier_eV": "The substrate's conduction edge less the Fermi level.", "hole_barrier_eV": "The Fermi level less the substrate's valence edge.", "work_of_separation_J_per_m2": "The energy to part the interface into two relaxed slabs, with the film still strained.", "shortest_distance_across_A": "The shortest distance between an atom of the substrate and one of the film.", "interface_dipole_eV": "How far joining raises the film's levels against the substrate's, from where a common vacuum level puts them.", "standard_errors": "Rough allowances for tied endings, a field in a slab, charge in r²SCAN's bands or a semimetal's gap on the k-mesh. They aren't statistical, and leave out the method's own error."}, "search": ["the learned potential PET-MAD, with D3's dispersion, relaxed 32 placings, and has a work of separation of 1.47 J/m² for this one", "ScVO₄ ends, before relaxing and in one cell of its face, in O₂, ScV at 0.9 Å, O₂ at 1.9 Å, O₂ at 2.4 Å", "TiC ends, before relaxing and in one cell of its face, in TiC, TiC at 2.2 Å"], "other_endings": [], "bonding": "shortest distance across 1.79 Å (C–V, the film's atom first); contacts within 1.17 times their covalent radii and 0.7 Å of both atoms' shortest: C–V 1.7 per nm² at 1.79 Å, Ti–O 10.2 per nm² at 1.95–2.11 Å, C–Sc 1.7 per nm² at 2.41 Å", "structure": {"cell_A": [[3.292, 5.156, 0.0], [-8.075, 5.156, 0.0], [0.0, 0.0, 44.8]], "symbols": "O O Sc V O O O O Sc V O O O O Sc V O O O O Sc V O O O O Sc V O O O O Sc V O O O O Sc V O O O O Sc V O O O O Sc V O O O O Sc V O O O O Sc V O O O O Sc V O O O O Sc V O O O O Sc V O O O O Sc V O O O O Sc V O O Ti C Ti C Ti C Ti C Ti C Ti C Ti C Ti C Ti C Ti C Ti C Ti C Ti C Ti C Ti C Ti C Ti C Ti C Ti C Ti C Ti C Ti C Ti C Ti C Ti C Ti C Ti C Ti C Ti C Ti C Ti C Ti C Ti C Ti C Ti C Ti C", "substrate_atoms": 96, "positions_from_the_learned_potential_A": [[-3.72, 6.26, 6.79], [-1.03, 4.06, 6.79], [-5.23, 5.17, 7.88], [-1.19, 2.58, 7.62], [-5.0, 7.44, 8.59], [0.21, 2.88, 8.61], [-6.68, 5.58, 9.25], [1.9, 4.74, 9.25], [-6.43, 7.74, 10.09], [-2.39, 5.16, 10.15], [-0.19, 1.4, 11.08], [-4.58, 8.91, 11.07], [0.64, 3.74, 11.61], [-5.42, 6.57, 11.61], [-3.59, 7.73, 12.53], [-5.23, 5.16, 12.53], [-0.92, 4.73, 13.46], [-3.87, 5.58, 13.46], [-5.06, 8.16, 14.0], [0.28, 2.15, 14.0], [-2.39, 5.16, 14.93], [1.65, 2.58, 14.93], [1.45, 4.0, 15.86], [-6.24, 6.32, 15.86], [-3.4, 6.32, 16.4], [-1.39, 4.0, 16.4], [0.45, 5.16, 17.32], [-3.59, 7.73, 17.32], [-4.96, 7.31, 18.25], [0.17, 3.0, 18.25], [-6.71, 5.58, 18.79], [1.92, 4.73, 18.79], [1.65, 2.58, 19.72], [-2.39, 5.16, 19.72], [-0.17, 1.44, 20.65], [-4.62, 8.88, 20.66], [0.6, 3.9, 21.14], [-5.41, 6.49, 21.22], [-1.21, 2.57, 22.01], [-5.13, 5.11, 22.19], [-1.11, 4.65, 22.99], [-3.72, 5.61, 23.01], [-5.03, 7.92, 23.6], [0.36, 2.52, 23.36], [-4.84, 10.01, 24.31], [1.57, 2.49, 24.49], [1.74, 3.96, 25.36], [-6.99, 6.19, 25.32], [-1.33, 1.1, 6.79], [-3.43, 9.22, 6.79], [0.45, 5.17, 7.88], [-3.58, 7.74, 7.62], [-2.61, 2.28, 8.59], [-2.18, 8.03, 8.61], [-1.0, 5.58, 9.25], [-3.78, 4.74, 9.25], [-4.04, 2.58, 10.09], [-8.07, 5.16, 10.15], [-2.58, 6.55, 11.08], [-2.19, 3.75, 11.07], [-5.05, 3.74, 11.61], [0.27, 6.57, 11.61], [-1.2, 2.58, 12.53], [0.45, 5.16, 12.53], [-6.6, 4.73, 13.46], [1.82, 5.58, 13.46], [-2.67, 3.0, 14.0], [-2.11, 7.31, 14.0], [3.29, 5.16, 14.93], [-0.75, 7.73, 14.93], [-4.23, 4.0, 15.86], [-0.55, 6.32, 15.86], [-1.0, 1.16, 16.4], [-3.78, 9.15, 16.4], [-5.23, 5.16, 17.32], [-1.2, 2.58, 17.32], [-2.56, 2.15, 18.25], [-2.22, 8.16, 18.25], [-1.02, 5.58, 18.79], [-3.76, 4.73, 18.79], [-0.75, 7.73, 19.72], [3.29, 5.16, 19.72], [-2.57, 6.58, 20.65], [-2.22, 3.71, 20.61], [-4.96, 3.68, 21.29], [0.18, 6.66, 21.4], [-3.64, 7.71, 22.03], [0.33, 5.16, 22.24], [-6.54, 4.57, 23.05], [1.79, 5.66, 23.1], [-2.39, 3.02, 25.23], [-2.7, 7.22, 25.24], [-2.52, 5.11, 24.88], [-0.9, 7.69, 25.53], [-4.52, 4.39, 25.33], [-0.57, 5.85, 25.34], [1.77, 5.97, 37.92], [-0.4, 5.54, 38.01], [-0.4, 5.54, 35.85], [1.77, 5.96, 35.87], [1.77, 5.97, 33.73], [-0.4, 5.53, 33.73], [-0.41, 5.54, 31.58], [1.77, 5.97, 31.59], [1.76, 5.98, 29.47], [-0.4, 5.54, 29.43], [-0.34, 5.45, 27.25], [1.82, 5.97, 27.34], [-3.61, 9.4, 37.92], [2.29, 3.82, 38.01], [2.29, 3.82, 35.85], [-3.61, 9.4, 35.87], [-3.61, 9.4, 33.73], [2.29, 3.82, 33.73], [2.29, 3.82, 31.59], [-3.61, 9.4, 31.59], [-3.6, 9.4, 29.46], [2.28, 3.81, 29.47], [2.3, 3.82, 27.38], [-3.67, 9.4, 27.31], [-0.92, 7.68, 37.92], [-3.09, 7.26, 38.01], [-3.09, 7.26, 35.85], [-0.92, 7.68, 35.87], [-0.92, 7.68, 33.73], [-3.09, 7.25, 33.73], [-3.08, 7.25, 31.57], [-0.92, 7.69, 31.59], [-0.92, 7.69, 29.45], [-3.08, 7.26, 29.43], [-3.2, 7.31, 27.23], [-0.91, 7.69, 27.32], [0.13, 3.39, 37.92], [-2.04, 2.96, 38.01], [-2.04, 2.96, 35.85], [0.12, 3.39, 35.87], [0.12, 3.39, 33.73], [-2.04, 2.96, 33.73], [-2.05, 2.97, 31.57], [0.12, 3.39, 31.6], [0.11, 3.39, 29.47], [-2.06, 2.96, 29.44], [-1.92, 2.92, 27.24], [0.09, 3.36, 27.36], [-5.26, 6.82, 37.92], [0.65, 1.24, 38.01], [0.65, 1.24, 35.85], [-5.26, 6.82, 35.87], [-5.26, 6.83, 33.73], [0.65, 1.24, 33.73], [0.65, 1.24, 31.59], [-5.25, 6.82, 31.59], [-5.25, 6.82, 29.46], [0.66, 1.23, 29.46], [0.62, 1.22, 27.36], [-5.24, 6.85, 27.32], [-2.57, 5.11, 37.92], [-4.74, 4.68, 38.01], [-4.74, 4.68, 35.85], [-2.57, 5.11, 35.87], [-2.57, 5.11, 33.73], [-4.74, 4.68, 33.73], [-4.72, 4.68, 31.58], [-2.57, 5.11, 31.59], [-2.57, 5.11, 29.38], [-4.74, 4.67, 29.43], [-4.78, 4.78, 27.22], [-2.56, 5.12, 27.3]], "relaxed_positions_A": [[-3.72, 6.26, 6.79], [-1.03, 4.06, 6.79], [-5.23, 5.17, 7.88], [-1.19, 2.58, 7.62], [-5.0, 7.44, 8.59], [0.21, 2.88, 8.61], [-6.68, 5.58, 9.25], [1.9, 4.74, 9.25], [-6.43, 7.74, 10.09], [-2.39, 5.16, 10.15], [-0.19, 1.4, 11.08], [-4.58, 8.91, 11.07], [0.64, 3.74, 11.61], [-5.42, 6.57, 11.61], [-3.59, 7.73, 12.53], [-5.23, 5.16, 12.53], [-0.92, 4.73, 13.46], [-3.87, 5.58, 13.46], [-5.06, 8.16, 14.0], [0.28, 2.15, 14.0], [-2.39, 5.16, 14.93], [1.65, 2.58, 14.93], [1.45, 4.0, 15.86], [-6.24, 6.32, 15.86], [-3.4, 6.32, 16.4], [-1.39, 4.0, 16.4], [0.45, 5.16, 17.32], [-3.59, 7.73, 17.32], [-4.96, 7.31, 18.25], [0.17, 3.0, 18.25], [-6.71, 5.58, 18.79], [1.92, 4.73, 18.79], [1.65, 2.58, 19.72], [-2.39, 5.16, 19.72], [-0.17, 1.45, 20.63], [-4.62, 8.87, 20.64], [0.62, 3.91, 21.1], [-5.41, 6.49, 21.19], [-1.24, 2.54, 22.03], [-5.13, 5.12, 22.17], [-1.12, 4.63, 22.95], [-3.72, 5.63, 22.98], [-5.03, 7.93, 23.57], [0.36, 2.55, 23.31], [-4.83, 10.01, 24.31], [1.57, 2.5, 24.45], [1.72, 3.97, 25.32], [-7.01, 6.21, 25.28], [-1.33, 1.1, 6.79], [-3.43, 9.22, 6.79], [0.45, 5.17, 7.88], [-3.58, 7.74, 7.62], [-2.61, 2.28, 8.59], [-2.18, 8.03, 8.61], [-1.0, 5.58, 9.25], [-3.78, 4.74, 9.25], [-4.04, 2.58, 10.09], [-8.07, 5.16, 10.15], [-2.58, 6.55, 11.08], [-2.19, 3.75, 11.07], [-5.05, 3.74, 11.61], [0.27, 6.57, 11.61], [-1.2, 2.58, 12.53], [0.45, 5.16, 12.53], [-6.6, 4.73, 13.46], [1.82, 5.58, 13.46], [-2.67, 3.0, 14.0], [-2.11, 7.31, 14.0], [3.29, 5.16, 14.93], [-0.75, 7.73, 14.93], [-4.23, 4.0, 15.86], [-0.55, 6.32, 15.86], [-1.0, 1.16, 16.4], [-3.78, 9.15, 16.4], [-5.23, 5.16, 17.32], [-1.2, 2.58, 17.32], [-2.56, 2.15, 18.25], [-2.22, 8.16, 18.25], [-1.02, 5.58, 18.79], [-3.76, 4.73, 18.79], [-0.75, 7.73, 19.72], [3.29, 5.16, 19.72], [-2.58, 6.59, 20.63], [-2.22, 3.7, 20.59], [-4.96, 3.69, 21.26], [0.17, 6.64, 21.37], [-3.63, 7.73, 22.04], [0.33, 5.14, 22.21], [-6.55, 4.58, 23.02], [1.8, 5.66, 23.07], [-2.4, 3.01, 25.19], [-2.68, 7.23, 25.19], [-2.52, 5.11, 24.85], [-0.9, 7.7, 25.5], [-4.52, 4.39, 25.29], [-0.57, 5.86, 25.3], [1.77, 5.97, 37.89], [-0.4, 5.54, 37.98], [-0.4, 5.54, 35.82], [1.77, 5.97, 35.83], [1.77, 5.97, 33.69], [-0.4, 5.54, 33.7], [-0.42, 5.55, 31.55], [1.77, 5.97, 31.56], [1.75, 5.98, 29.43], [-0.4, 5.55, 29.4], [-0.37, 5.47, 27.21], [1.83, 5.97, 27.31], [-3.62, 9.41, 37.89], [2.29, 3.83, 37.98], [2.29, 3.83, 35.82], [-3.62, 9.41, 35.83], [-3.62, 9.41, 33.69], [2.29, 3.82, 33.7], [2.3, 3.83, 31.56], [-3.62, 9.41, 31.55], [-3.6, 9.4, 29.42], [2.27, 3.82, 29.44], [2.29, 3.83, 27.35], [-3.7, 9.41, 27.27], [-0.92, 7.69, 37.89], [-3.09, 7.26, 37.98], [-3.09, 7.26, 35.82], [-0.93, 7.69, 35.83], [-0.92, 7.69, 33.69], [-3.09, 7.26, 33.7], [-3.09, 7.26, 31.54], [-0.92, 7.69, 31.56], [-0.92, 7.7, 29.42], [-3.08, 7.27, 29.38], [-3.2, 7.31, 27.2], [-0.91, 7.7, 27.29], [0.12, 3.39, 37.89], [-2.05, 2.97, 37.98], [-2.05, 2.97, 35.82], [0.12, 3.39, 35.83], [0.12, 3.4, 33.69], [-2.05, 2.96, 33.7], [-2.05, 2.97, 31.54], [0.11, 3.4, 31.56], [0.12, 3.39, 29.44], [-2.06, 2.96, 29.4], [-1.93, 2.93, 27.22], [0.08, 3.37, 27.32], [-5.26, 6.83, 37.89], [0.65, 1.25, 37.98], [0.65, 1.25, 35.82], [-5.26, 6.83, 35.83], [-5.26, 6.83, 33.69], [0.65, 1.25, 33.7], [0.64, 1.24, 31.56], [-5.25, 6.83, 31.55], [-5.27, 6.83, 29.42], [0.66, 1.24, 29.43], [0.62, 1.22, 27.33], [-5.23, 6.86, 27.28], [-2.57, 5.11, 37.89], [-4.74, 4.69, 37.98], [-4.74, 4.68, 35.82], [-2.57, 5.11, 35.83], [-2.57, 5.11, 33.69], [-4.74, 4.68, 33.7], [-4.73, 4.68, 31.55], [-2.57, 5.12, 31.55], [-2.57, 5.12, 29.35], [-4.74, 4.68, 29.39], [-4.74, 4.77, 27.19], [-2.56, 5.12, 27.25]], "largest_force_eV_per_A": 0.022}, "notes_on_the_results": {"known_limit": "Against measurements of liquid metals on crystals with a gap, this method's works of separation did worse than predicting no change. They are those of ideal, clean faces, and can be many times the measured ones, above all on diamond, SiC and nitrides. ", "warnings": ["The Fermi level has reached r²SCAN's own conduction band, whose carriers hold it back, so the barriers are less sure. The edges are read just behind the relaxed atoms.", "The joined cell has rearranged, moving an atom of O in ScVO₄ by 1.7 Å, and another search could end elsewhere."]}, "run_times": ["structure search with the learned potential PET-MAD and D3 (168 atoms): 338 s on 16 vCPUs (AMD EPYC).", "r²SCAN+rVV10 potentials and edges of a bulk crystal in our DFT code (12 atoms): 7 s on 16 vCPUs (AMD EPYC).", "HSE06 band edges of a bulk crystal in our DFT code (12 atoms): 10 s on 16 vCPUs (AMD EPYC).", "r²SCAN+rVV10 relaxation of a slab in our DFT code, 3 runs (72 to 168 atoms): 84 to 860 s each on 16 vCPUs (Intel Xeon).", "r²SCAN+rVV10 single point of a slab in our DFT code, 3 runs (72 to 168 atoms): 33 to 887 s each on 16 vCPUs (Intel Xeon)."]}